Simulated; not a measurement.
{"title": "Ordered monolayers of R–SiMe₂(NMe₂) (R = undecyl) on α-quartz SiO₂(0001) with 9.7 geminal silanols per nm²", "method": "Plane-wave PAW DFT in VASP 6.6.1, at 0 K with no vibrations. rev-vdW-DF2 relaxed the structures, and r²SCAN+rVV10, optB88-vdW and BEEF-vdW are single points on those. The three vdW-DFs use VASP's recommended PAW datasets at 500 eV, and r²SCAN+rVV10 harder ones at 600 eV. The single points have real-space projectors, a dipole correction and on a metal a finer mesh of k-points than the relaxations. Smearing is Gaussian, of 0.15 eV on a metal and otherwise 0.03, and energies are extrapolated to none. At each density, rigid molecules with extended chains were packed from random starts, the learned potential PET-MAD-S with D3 relaxed and varied the best of those, and DFT relaxed the lowest few. The free molecule is the lowest of up to four conformers, with its chain extended. Where a layer seemed to lie too high it had a further start, which was built from a like layer with another tail or on a like face, or came from a longer search on the potential.", "known_errors": "This kind of calculation missed our marks against measured monolayers, each of which was compared at its measured density, or else at the one with the lowest energy per molecule. For 33 layers the change of work function was off by 0.5 to 0.6 eV (69 to 87%, by the functional), mostly too negative, which is about as poor as guessing one value. Only 8 of those were measured from a clean face, and there rev-vdW-DF2 was off by 0.4 eV (56%). The tilts of 22 were off by 23° (109%), mostly too large. The thicknesses of 13 were off by 18%, and the densities of 18 by 19%, both mostly too small. The energies are unchecked. A second, harder search of 55 random layers found a packing over 0.1 eV lower for 3 of them, by up to 0.3 eV (16%). It moved their changes of work function, which depend strongly on the packing, by about 0.14 eV (12%) on average, and by up to 1.6 eV. Finer k-points moved 16 layers' energies by at most 0.02 eV (0.3% on average). The layer is a perfect crystal with at most three molecules in its cell, on a flat face. So small a cell can space the heads unevenly, which overstates a layer's crowding. A real layer has disordered chains, domains and pinholes, and may rebuild the face, as thiolates do on Cu, Ag and Au by binding adatoms. The search started from the stated form of the head, with acidic protons free to move, so another form may be lower. No barrier to forming the layer, or to its falling apart, was calculated. The energies leave out the entropy that a gas loses on binding, and any solvent, so they don't by themselves say which density forms. ", "face": {"name": "α-quartz SiO₂(0001) with 9.7 geminal silanols per nm²", "made": "The slab was cut from the bulk crystal, with five planes of Si. Its lowest layers are held at the bulk's places, and their cut bonds are capped with OH. Its top was annealed with the learned potential PET-MAD-S 1.6, and r²SCAN+rVV10 then chose among several forms. It keeps the lattice constants of r²SCAN+rVV10, and was relaxed again in each layer's own cell."}, "molecule": {"formula": "C₁₅H₃₅NSi", "smiles": "CN(C)[Si](C)(C)CCCCCCCCCCC", "R": "undecyl"}, "equation": "O–H* + R–SiMe₂(NMe₂) → O–SiMe₂R* + HNMe₂", "notation": "* marks what is on the face, and a negative energy is downhill from the clean face and the gas. A tilt is from the face's normal, and the thickness runs from the clean face's highest atom to each molecule's highest, both other than H, and is averaged over the cell's molecules. The change of work function is that of the vacuum level over the face, against that under the slab. It leaves out band bending.", "layers": [{"molecules_per_nm²": 3.25, "area_per_molecule_Å²": 30.8, "molecules_in_the_cell": 2, "k_points": "2×2", "energy_of_the_equation_per_molecule_eV": {"rev-vdW-DF2": -0.82, "r²SCAN+rVV10": -0.93, "optB88-vdW": -1.32, "BEEF-vdW": -0.52}, "energy_per_area_in_rev-vdW-DF2_eV_per_nm²": -2.7, "change_of_work_function_eV": {"rev-vdW-DF2": -1.33, "r²SCAN+rVV10": -1.32, "optB88-vdW": -1.33, "BEEF-vdW": -1.32}, "tilt_of_each_tail_degrees": [49, 54], "thickness_Å": 10.8, "gauche_bonds_within_the_cell's_tails": 0, "each_molecule's_bonds_to_the_face_Å": ["Si–O 1.70", "Si–O 1.68"], "packings_relaxed_with_the_potential": 80, "DFT's_other_packings_above_it_eV_per_molecule": [0.03, 0.06]}, {"molecules_per_nm²": 2.44, "area_per_molecule_Å²": 41.0, "molecules_in_the_cell": 2, "k_points": "2×2", "energy_of_the_equation_per_molecule_eV": {"rev-vdW-DF2": -1.18, "r²SCAN+rVV10": -1.24, "optB88-vdW": -1.66, "BEEF-vdW": -1.15}, "energy_per_area_in_rev-vdW-DF2_eV_per_nm²": -2.9, "change_of_work_function_eV": {"rev-vdW-DF2": -1.03, "r²SCAN+rVV10": -1.02, "optB88-vdW": -1.03, "BEEF-vdW": -1.02}, "tilt_of_each_tail_degrees": [64, 57], "thickness_Å": 9.3, "gauche_bonds_within_the_cell's_tails": 1, "each_molecule's_bonds_to_the_face_Å": ["Si–O 1.70", "Si–O 1.70"], "packings_relaxed_with_the_potential": 80, "DFT's_other_packings_above_it_eV_per_molecule": [0.07, 0.07, 0.28]}, {"molecules_per_nm²": 1.95, "area_per_molecule_Å²": 51.3, "molecules_in_the_cell": 2, "k_points": "2×2", "energy_of_the_equation_per_molecule_eV": {"rev-vdW-DF2": -1.22, "r²SCAN+rVV10": -1.28, "optB88-vdW": -1.69, "BEEF-vdW": -1.22}, "energy_per_area_in_rev-vdW-DF2_eV_per_nm²": -2.4, "change_of_work_function_eV": {"rev-vdW-DF2": -0.89, "r²SCAN+rVV10": -0.89, "optB88-vdW": -0.89, "BEEF-vdW": -0.88}, "tilt_of_each_tail_degrees": [69, 63], "thickness_Å": 8.1, "gauche_bonds_within_the_cell's_tails": 0, "each_molecule's_bonds_to_the_face_Å": ["Si–O 1.70", "Si–O 1.71"], "packings_relaxed_with_the_potential": 80, "DFT's_other_packings_above_it_eV_per_molecule": [0.02, 0.03]}], "between_the_densities": {"molecules_per_nm²_with_the_lowest_energy_per_molecule": {"rev-vdW-DF2": 1.95, "r²SCAN+rVV10": 1.95, "optB88-vdW": 1.95, "BEEF-vdW": 1.95}, "one_density_is_within_0.05_eV_of_the_lowest_in_every_method": true, "energy_of_each_added_molecule_eV": {"from 1.95 to 2.44 per nm²": {"rev-vdW-DF2": -1.0, "r²SCAN+rVV10": -1.1, "optB88-vdW": -1.5, "BEEF-vdW": -0.9}, "from 2.44 to 3.25 per nm²": {"rev-vdW-DF2": 0.3, "r²SCAN+rVV10": 0.0, "optB88-vdW": -0.3, "BEEF-vdW": 1.4}}, "note": "An added molecule's energy is a small difference between two layers, which magnifies their errors several times."}, "structure_of_one_layer": {"molecules_per_nm²": 2.44, "cell_Å": [[1.84, -9.56, 0.0], [8.279, 1.593, 0.0], [0.0, 0.0, 48.0]], "atoms_Å": ["Si 5.03 -3.81 2.10 held", "O 6.00 -2.67 2.70 held", "O 4.65 -4.84 3.29 held", "Si 3.38 -5.63 3.89 held", "O 7.54 -3.87 4.51", "O 2.67 -4.80 5.10", "Si 7.21 -4.92 5.72", "O 5.72 -4.74 6.33", "O 8.30 -4.73 6.91", "Si 5.06 -3.84 7.52", "O 6.17 -2.77 8.02", "O 9.30 -6.36 8.80", "Si 3.35 -5.62 9.29", "O 5.82 -4.74 1.00 held", "H 5.52 -5.67 1.01 held", "O 3.86 -2.91 1.44 held", "H 2.95 -3.18 1.19 held", "O 7.37 -6.11 10.56", "O 7.97 -3.59 9.94", "H 7.62 -4.51 10.10", "Si 5.95 -8.59 2.10 held", "O 6.92 -7.45 2.70 held", "O 3.73 -0.06 3.29 held", "Si 2.46 -0.85 3.89 held", "O 6.64 0.90 4.46", "O 1.79 -0.03 5.12", "Si 6.35 -0.09 5.72", "O 4.90 0.20 6.41", "O 7.48 0.19 6.86", "Si 6.00 -8.49 7.58", "O 6.96 -7.33 8.19", "O 8.28 -1.36 8.84", "Si 2.60 -0.86 9.37", "O 4.90 0.03 1.00 held", "H 4.60 -0.89 1.01 held", "O 4.78 -7.69 1.44 held", "H 3.87 -7.96 1.19 held", "O 6.11 -1.61 10.37", "H 5.15 -1.84 10.26", "O 6.69 1.08 10.16", "H 6.29 0.18 10.18", "Si 0.43 -2.22 2.10 held", "O 1.40 -1.08 2.70 held", "O 8.33 -1.65 3.29 held", "Si 7.06 -2.45 3.89 held", "O 2.95 -2.28 4.50", "O 6.38 -1.60 5.12", "Si 2.64 -3.31 5.73", "O 1.19 -3.04 6.42", "O 3.77 -3.10 6.89", "Si 0.49 -2.10 7.55", "O 1.54 -1.00 8.13", "O 4.65 -4.76 8.81", "Si 7.10 -2.37 9.30", "O 1.22 -3.15 1.00 held", "H 0.92 -4.08 1.01 held", "O 7.54 0.27 1.44 held", "H 6.63 0.01 1.19 held", "O 2.47 -4.67 10.33", "H 1.49 -4.81 10.26", "O 3.40 -2.22 9.80", "H 2.95 -3.07 10.06", "Si 1.35 -7.00 2.10 held", "O 2.32 -5.86 2.70 held", "O 9.25 -6.43 3.29 held", "Si 7.98 -7.23 3.89 held", "O 3.88 -7.06 4.50", "O 7.28 -6.43 5.11", "Si 3.57 -8.09 5.72", "O 2.07 -7.89 6.32", "O 4.66 -7.85 6.91", "Si 1.36 -7.02 7.50", "O 2.40 -5.87 7.99", "O 3.79 0.12 8.85", "Si 8.00 -7.13 9.44", "O 2.14 -7.93 1.00 held", "H 1.84 -8.86 1.01 held", "O 8.46 -4.51 1.44 held", "H 7.55 -4.77 1.19 held", "O 1.85 -0.21 10.67", "O 3.94 -6.96 9.99", "H 3.45 -7.79 10.18", "Si 1.81 -0.58 12.33", "C 0.46 -1.83 12.64", "C 1.53 1.06 13.19", "C 3.47 -1.31 12.82", "C 3.79 -1.48 14.32", "C 5.19 -2.07 14.47", "C 5.72 -2.36 15.88", "C 7.14 -2.91 15.78", "C 7.92 -3.11 17.08", "C 9.36 -3.53 16.79", "C 10.21 -3.81 18.03", "C 11.65 -4.19 17.66", "C 12.55 -4.47 18.86", "C 13.96 -4.87 18.44", "H -0.51 -1.51 12.22", "H 0.72 -2.80 12.20", "H 0.33 -1.99 13.73", "H 1.55 0.94 14.28", "H 2.32 1.78 12.91", "H 0.56 1.51 12.92", "H 3.55 -2.30 12.34", "H 4.27 -0.70 12.36", "H 3.04 -2.16 14.79", "H 3.72 -0.52 14.86", "H 5.23 -3.00 13.89", "H 5.90 -1.39 13.96", "H 5.06 -3.09 16.39", "H 5.70 -1.44 16.49", "H 7.73 -2.23 15.12", "H 7.10 -3.87 15.24", "H 7.42 -3.87 17.71", "H 7.92 -2.17 17.67", "H 9.85 -2.75 16.18", "H 9.35 -4.44 16.15", "H 9.76 -4.63 18.62", "H 10.22 -2.92 18.68", "H 12.09 -3.37 17.05", "H 11.63 -5.08 17.00", "H 12.10 -5.26 19.48", "H 12.59 -3.57 19.50", "H 14.43 -4.10 17.81", "H 13.94 -5.81 17.85", "H 14.62 -5.04 19.31", "Si 7.16 -5.88 12.23", "C 5.43 -5.21 12.42", "C 8.46 -4.64 12.78", "C 7.42 -7.45 13.21", "C 6.94 -7.29 14.67", "C 7.69 -8.22 15.64", "C 9.05 -7.67 16.08", "C 9.88 -8.72 16.83", "C 11.22 -8.21 17.35", "C 12.04 -9.29 18.05", "C 13.38 -8.80 18.58", "C 14.19 -9.88 19.30", "C 15.55 -9.40 19.79", "C 16.35 -10.48 20.52", "H 5.33 -4.22 11.94", "H 4.70 -5.89 11.96", "H 5.16 -5.10 13.49", "H 8.12 -3.60 12.68", "H 8.73 -4.80 13.84", "H 9.39 -4.75 12.20", "H 6.92 -8.32 12.74", "H 8.50 -7.68 13.18", "H 5.86 -7.48 14.71", "H 7.07 -6.25 15.02", "H 7.07 -8.41 16.54", "H 7.83 -9.19 15.15", "H 8.89 -6.79 16.73", "H 9.61 -7.32 15.20", "H 10.05 -9.58 16.16", "H 9.28 -9.11 17.68", "H 11.05 -7.37 18.05", "H 11.81 -7.79 16.51", "H 12.21 -10.13 17.34", "H 11.44 -9.72 18.88", "H 13.22 -7.95 19.27", "H 13.98 -8.40 17.74", "H 14.34 -10.74 18.61", "H 13.61 -10.27 20.15", "H 15.41 -8.53 20.46", "H 16.14 -9.02 18.93", "H 16.51 -11.36 19.86", "H 15.81 -10.84 21.41", "H 17.33 -10.12 20.84"]}, "run_times": ["rev-vdW-DF2 relaxation of a molecule in VASP, with the learned potential PET-MAD-S choosing the steps, 4 runs (52 atoms): 470 to 799 s each on 32 vCPUs (AMD EPYC).", "single points of a molecule in VASP, in rev-vdW-DF2, optB88-vdW, BEEF-vdW (52 atoms): 465 s on 32 vCPUs (AMD EPYC).", "single points of a molecule in VASP, in r²SCAN+rVV10 (52 atoms): 652 s on 32 vCPUs (AMD EPYC).", "rev-vdW-DF2 relaxation of a molecule in VASP, with the learned potential PET-MAD-S choosing the steps (10 atoms): 458 s on 8 vCPUs (AMD EPYC).", "single points of a molecule in VASP, in rev-vdW-DF2, optB88-vdW, BEEF-vdW (10 atoms): 708 s on 8 vCPUs (AMD EPYC).", "single points of a molecule in VASP, in r²SCAN+rVV10 (10 atoms): 599 s on 8 vCPUs (AMD EPYC).", "search over packings with the learned potential PET-MAD-S and D3, 3 runs (147 to 189 atoms): 1,262 to 1,845 s each on 32 vCPUs (AMD EPYC, Intel Xeon).", "rev-vdW-DF2 relaxation in VASP, with the learned potential PET-MAD-S choosing the steps, 17 runs (63 to 189 atoms): 723 to 3,188 s each on 32 vCPUs (AMD EPYC, Intel Xeon).", "single points in VASP, in rev-vdW-DF2, optB88-vdW, BEEF-vdW, 6 runs (63 to 189 atoms): 697 to 1,987 s each on 32 vCPUs (AMD EPYC).", "single points in VASP, in r²SCAN+rVV10, 6 runs (63 to 189 atoms): 601 to 2,725 s each on 32 vCPUs (AMD EPYC, Intel Xeon).", "single points in VASP, in rev-vdW-DF2, with spin, 3 runs (147 to 189 atoms): 873 to 1,428 s each on 32 vCPUs (AMD EPYC)."]}